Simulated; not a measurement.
{"formula": "Ti(IO3)2F2", "space_group": "P2_1", "property": "Bader charges", "method": {"name": "r²SCAN+rVV10, with Bader's analysis of the density", "program": "our DFT code", "known_error": "In our tests on over 100 crystals, our DFT code's and VASP's mean charges of an element differed by 0.01 e in the median, and by about 0.3 e at most, in perchlorates, where our DFT code's match a calculation with all the electrons."}, "notes": ["Sites are numbered by element in the order of the structure's list, and are given only where an element's atoms differ by 0.05 e or more.", "A Bader charge is not an oxidation state: in a salt it's usually smaller, and in an alloy it also counts how the atoms share the space.", "Our own script averages the atoms' charges, and gives any maximum of the density on a bond between two like atoms of a non-metal or metalloid to those atoms.", "The values leave out spin–orbit coupling.", "The remaining notes are on the crystal's structure and ground state.", "In a wide-gap oxide of Ti, V, Nb, Ta, Mo or W, the gap in r²SCAN+rVV10 is typically 0 to 15% below the measured edge of absorption, by our tests."], "structure": {"cell": {"a": 5.356, "b": 9.464, "c": 6.253, "beta": 105.89}, "sites": [["Ti", "2a", 0.1827, 0, 0.2957], ["I", "2a", 0.2044, 0.3938, 0.3549], ["I", "2a", 0.429, 0.6238, 0.0498], ["O", "2a", 0.0305, 0.886, 0.4776], ["O", "2a", 0.1403, 0.6107, 0.8114], ["O", "2a", 0.1547, 0.5792, 0.2843], ["O", "2a", 0.3385, 0.1312, 0.1196], ["O", "2a", 0.4855, 0.4382, 0.1213], ["O", "2a", 0.4883, 0.405, 0.5998], ["F", "2a", 0.0893, 0.8728, 0.0631], ["F", "2a", 0.2804, 0.1352, 0.524]], "relaxed_in": "r²SCAN+rVV10", "starting_structure": "a guess, made by putting other elements into another crystal's structure, and relaxing or resizing it with learned potentials"}, "values": {"mean_charges_e": {"Ti": 2.46, "I": 2.81, "O": -1.11, "F": -0.71}, "charges_of_unlike_sites_e": {"O1": -1.11, "O2": -1.13, "O3": -1.06, "O4": -1.15, "O5": -1.09, "O6": -1.13}, "mean_basin_volumes_Å3": {"Ti": 6.7, "I": 15.2, "O": 14.8, "F": 13.3}}, "ground_state": {"method": "r²SCAN+rVV10", "program": "our DFT code", "energy_above_hull_meV_per_atom": 0, "magnetic_order": "none"}, "run_times": {"this_property": ["Our DFT code, r²SCAN+rVV10 single point with Bader charges (22 atoms, 126 k-points): 18 s on 16 vCPUs (AMD EPYC)."]}}